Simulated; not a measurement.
{"formula": "CuRuF7", "space_group": "Imma", "property": "surface energy and band edges", "of": {"face": "(0 0 1)", "terminations": ["F, with 2 F at 0.48 Å, 2 Cu at 0.57 Å and F at 1.14 Å beneath it as cut", "2 F, with 4 F at 1.54 Å beneath it as cut"]}, "method": {"name": "r²SCAN on a slab", "program": "dft"}, "notes": ["The cut isn't flat, but goes round some atoms.", "The cut breaks 5.2 Cu–F (2.07 to 2.11 Å) bonds per nm², for the two new faces together.", "The slab's two sides differ, so its energy and stress are their means, and any pair of numbers is in the order of the terminations.", "The slab is bare and stoichiometric. A learned potential (PET-OMat) chose its cut.", "The remaining notes are on the crystal's structure and ground state.", "r²SCAN can choose the wrong magnetic order, or give one to a crystal that really has none."], "caution": "Some of these results are doubtful; see the notes after them.", "structure": {"cell": {"a": 7.013, "b": 11.051, "c": 6.851}, "sites": [["Cu", "4c", 0.25, 0.25, 0.25], ["Ru", "4a", 0, 0, 0], ["F", "4e", 0, 0.25, 0.3334], ["F", "8h", 0, 0.0315, 0.7361], ["F", "16j", 0.1894, 0.1193, 0.0385]], "relaxed_in": "r²SCAN", "starting_structure": "a guess, made by putting other elements into another crystal's structure, and relaxing or resizing it with learned potentials", "slab": {"atoms": 90, "thickness_A": 17.1, "surface_cell": {"a": 7.01, "b": 11.05, "gamma": 90.8}}}, "values": {"mean_surface_energy_J_per_m2": null, "ionisation_energy_eV": null, "electron_affinity_eV": null}, "ground_state": {"method": "r²SCAN", "program": "dft", "energy_above_hull_meV_per_atom": 0, "magnetic_order": "antiferromagnetic"}, "notes_on_the_results": {"notes": ["As cut, the slab has an electric field inside, from a polar cut or from charge that passes between its sides, and it wasn't relaxed. Another termination of this face needn't have one. Such a field tilts a slab's levels, and makes its energy depend on its thickness. So its figures are unreliable, and none is given as a value.", "The remaining notes are on the crystal's structure and ground state.", "In its magnetic order, a distortion strains the crystal by up to 0.7% and shifts atoms by up to 0.03 Å, which is averaged out in the structure that is given.", "Without a U, the gap in r²SCAN of a compound with moments on an open d shell can be several times too narrow.", "The ground state leaves out spin–orbit coupling, which is strong on Ru, and can change or remove the moments, and with them the order and any gap."], "on_the_method": {"known_error": "None applies, since it gives no value."}}, "run_times": {"this_property": ["The learned potential PET-OMat, first guess at the structure, which DFT may not use (18 atoms): 15 s on 4 vCPUs (Intel Xeon).", "The learned potential PET-OMat, screening and relaxations of candidate slabs, 7 runs: from 66 s (at most 96 atoms, 1 face) to 6.7 min (at most 96 atoms, 12 faces) on 16 vCPUs, summing to 17 min.", "r²SCAN single point, 32 runs (spin-polarised): from 9 s (18 atoms, 45 k-points) to 39 min (90 atoms, 64 k-points, cell with vacuum) on 16 vCPUs, summing to 3.9 h.", "r²SCAN single point (108 atoms, 40 k-points, spin-polarised, cell with vacuum): 16 min on 32 vCPUs (Intel Xeon).", "r²SCAN relaxation in a fixed cell, 2 runs (9 k-points, spin-polarised, cell with vacuum): 3.4 min (54 atoms, 11 steps) and 8.3 min (90 atoms, 8 steps) on 16 vCPUs (Intel Xeon).", "r²SCAN single point with band energies (90 atoms, 16 k-points, bands at 20 k-points, spin-polarised, cell with vacuum): 7.1 min on 16 vCPUs (Intel Xeon).", "r²SCAN single point with band energies (18 atoms, 3×3×3 k-mesh, bands at 1 k-point, spin-polarised): 35 s on 4 vCPUs (Intel Xeon).", "HSE06 single point with band energies (18 atoms, 3×3×3 k-mesh, bands at 4 k-points, spin-polarised): 67 s on 16 vCPUs (Intel Xeon).", "HSE06 single point (54 atoms, 9 k-points, spin-polarised, cell with vacuum): 6.4 min on 16 vCPUs (Intel Xeon).", "Together these used 82 vCPU-hours.", "These runs were for 9 cuts of its faces together."]}}